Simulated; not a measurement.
{"series": "Local modes of H_i in zinc-blende ZnSe, by charge", "what_changes": "the charge", "about": "These values are gathered from the members' own records, and the series may have further members that aren't given here. A pair of members is compared in the methods that have both. The methods disagree on it if two put it in opposite orders, each by more than any stated margin, and it's otherwise too close to tell if one is within that margin. Signs are counted likewise. A percentage is null where the mean size is within the margin. Agreement between methods doesn't show that they're right.", "quantities": [{"quantity": "the harmonic wavenumber of the highest local vibrational mode of the defect's light atoms and their neighbours, in cm⁻¹", "methods_and_checks": ["Plane-wave PAW DFT in VASP, by finite displacements, in cells of 64 to 224 sites. Each method relaxes the defect itself, on one fixed lattice. A mode counts as local only outside the host's phonon bands, so a defect with none may still vibrate faster than one whose mode lies in a gap between them. Another method's value is for the mode that is highest in r²SCAN, though it may not be that method's own highest. It's r²SCAN's value times their ratio, which may be from a smaller cell or fewer k-points. A small v is a vacancy. For modes of H, r²SCAN passed a check against 43 measured lines, mostly stretches, in Si, Ge, III–V and II–VI compounds and oxides. Taking the anharmonic fundamental where one is given, it was 3.3% off on average and 12% at worst, and its changes between defects in one host were 15% off, with the right sign in all 61 that were over 3%. Ten of those stretches have only a harmonic value, which was 5% too high on average. With the same anharmonic shifts, HSE06 was about 4% off (mostly too high), PBEsol 6% (mostly too low) and RPBE 3%."], "members": [{"member": "-1", "note": "In r²SCAN it lies 438% above the host's phonon bands. The light atom with the largest share is H (100%), which is nearest to Zn at 1.74 Å and Zn at 1.74 Å. Its form may be metastable in r²SCAN.", "r²SCAN": 1338.0, "HSE06": 1309.0, "PBEsol": 1273.0, "RPBE": 1241.0}, {"member": "+1", "note": "In r²SCAN it lies 833% above the host's phonon bands. The light atom with the largest share is H (99%), which is nearest to Se at 1.47 Å.", "r²SCAN": 2317.0, "HSE06": 2402.0, "PBEsol": 2173.0, "RPBE": 2242.0}], "agreement": {"margin": 10.0, "all methods": {"on_each_member's_sign": {"agree": 2, "disagree": 0}, "on_each_pair's_order": {"agree": 1, "disagree": 0}}, "HSE06 against r²SCAN": {"on_each_member's_sign": {"agree": 2, "disagree": 0}, "on_each_pair's_order": {"agree": 1, "disagree": 0}, "mean_difference": 28.0, "mean_absolute_difference_as_percent_of_the_mean_size": 3.1, "mean_absolute_difference_in_changes_between_members_as_percent_of_their_mean_size": 11.6}, "PBEsol against r²SCAN": {"on_each_member's_sign": {"agree": 2, "disagree": 0}, "on_each_pair's_order": {"agree": 1, "disagree": 0}, "mean_difference": -104.0, "mean_absolute_difference_as_percent_of_the_mean_size": 5.7, "mean_absolute_difference_in_changes_between_members_as_percent_of_their_mean_size": 8.1}, "RPBE against r²SCAN": {"on_each_member's_sign": {"agree": 2, "disagree": 0}, "on_each_pair's_order": {"agree": 1, "disagree": 0}, "mean_difference": -86.0, "mean_absolute_difference_as_percent_of_the_mean_size": 4.7, "mean_absolute_difference_in_changes_between_members_as_percent_of_their_mean_size": 2.2}}}]}